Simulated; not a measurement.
{"series": "Wet etching by OH⁻, with 3 further water molecules: SiR with three bridges to the cage Si₄(CH₂)₆", "what_changes": "the group R on the centre", "about": "These values are gathered from the members' own records, and the series may have further members that aren't given here. A pair of members is compared in the methods that have both. The methods disagree on it if two put it in opposite orders, each by more than any stated margin, and it's otherwise too close to tell if one is within that margin. Signs are counted likewise. A percentage is null where the mean size is within the margin. Agreement between methods doesn't show that they're right.", "quantities": [{"quantity": "the free-energy barrier at 25 °C, in kJ/mol, as the largest rise from the separate reactants, their complex or an intermediate", "methods_and_checks": ["Each cluster is a free molecule, whose name gives the bond that breaks after a dash, or as atoms 1 and 2 of its SMILES, and one step's rate isn't a film's etch rate. The functionals' values are def2-TZVPD single points by PySCF 2.15.1, in SMD water unless another continuum is named, on B3LYP-D4's structures, which a learned potential proposed, and with B3LYP-D4's vibrations. Any CCSD(T) is Psi4 1.11's DLPNO, with MP2's correction to the basis limit and ωB97M-V's solvation. The separate reactants are the cluster alone, and the etchant with its waters, each at 1 mol/L but for water, which is pure. Every method's barrier is along the path whose top is the lowest found by ωB97M-V, though it may start from a minimum beside that path, and every method's highest free energy is on that same path, which needn't be the lowest by the other methods. These calculations missed their check against measurements. ωB97M-V's barriers are 13 kJ/mol (17%) off on average for molecules in water, and order 49 of 53 clearly different pairs rightly, but its differences are about as far off as the measured ones are large. Against films' etch rates it's 27 kJ/mol (30%) off for Si, Ge and their compounds, and 44 (54%) too low for metals' oxides. It orders only 24 of 35 clear pairs of films rightly, and wrongly makes nitride faster than silica in dilute HF, and Ge slower than Si in H₂O₂.", "Water's own path also runs in such a bath, so a barrier above water's doesn't mean that this etchant slows the step."], "members": [{"member": "SiH–CH₂ at a corner of the cage Si₄(CH₂)₆, whose other corners bear H", "note": "Direct.", "ωB97M-V": 131.2, "PBE0-D3(BJ)": 140.2, "r²SCAN-D4": 134.4, "LC-ωPBE-D3(BJ)": 147.7, "ωB97M-V in C-PCM": 134.9}, {"member": "Si(OH)–CH₂ at a corner of the cage Si₄(CH₂)₆, whose other corners bear H", "note": "Associative.", "ωB97M-V": 125.5, "PBE0-D3(BJ)": 132.8, "r²SCAN-D4": 130.0, "LC-ωPBE-D3(BJ)": 144.1, "ωB97M-V in C-PCM": 122.1}, {"member": "SiF–CH₂ at a corner of the cage Si₄(CH₂)₆, whose other corners bear H", "note": "Associative.", "ωB97M-V": 118.1, "PBE0-D3(BJ)": 124.5, "r²SCAN-D4": 116.3, "LC-ωPBE-D3(BJ)": 136.7, "ωB97M-V in C-PCM": 110.3}], "agreement": {"margin": 4.0, "all methods": {"on_each_member's_sign": {"agree": 3, "disagree": 0}, "on_each_pair's_order": {"agree": 2, "disagree": 0, "too_close_to_tell": 1}}, "PBE0-D3(BJ) against ωB97M-V": {"on_each_member's_sign": {"agree": 3, "disagree": 0}, "on_each_pair's_order": {"agree": 3, "disagree": 0}, "mean_difference": 7.57, "mean_absolute_difference_as_percent_of_the_mean_size": 6.1, "mean_absolute_difference_in_changes_between_members_as_percent_of_their_mean_size": 19.8}, "r²SCAN-D4 against ωB97M-V": {"on_each_member's_sign": {"agree": 3, "disagree": 0}, "on_each_pair's_order": {"agree": 3, "disagree": 0}, "mean_difference": 1.97, "mean_absolute_difference_as_percent_of_the_mean_size": 2.5, "mean_absolute_difference_in_changes_between_members_as_percent_of_their_mean_size": 48.1}, "LC-ωPBE-D3(BJ) against ωB97M-V": {"on_each_member's_sign": {"agree": 3, "disagree": 0}, "on_each_pair's_order": {"agree": 2, "disagree": 0, "too_close_to_tell": 1}, "mean_difference": 17.9, "mean_absolute_difference_as_percent_of_the_mean_size": 14.3, "mean_absolute_difference_in_changes_between_members_as_percent_of_their_mean_size": 16.0}, "ωB97M-V in C-PCM against ωB97M-V": {"on_each_member's_sign": {"agree": 3, "disagree": 0}, "on_each_pair's_order": {"agree": 3, "disagree": 0}, "mean_difference": -2.5, "mean_absolute_difference_as_percent_of_the_mean_size": 4.0, "mean_absolute_difference_in_changes_between_members_as_percent_of_their_mean_size": 87.8}}}, {"quantity": "the path's highest free energy above the separate reactants at 25 °C, in kJ/mol", "methods_and_checks": ["Each cluster is a free molecule, whose name gives the bond that breaks after a dash, or as atoms 1 and 2 of its SMILES, and one step's rate isn't a film's etch rate. The functionals' values are def2-TZVPD single points by PySCF 2.15.1, in SMD water unless another continuum is named, on B3LYP-D4's structures, which a learned potential proposed, and with B3LYP-D4's vibrations. Any CCSD(T) is Psi4 1.11's DLPNO, with MP2's correction to the basis limit and ωB97M-V's solvation. The separate reactants are the cluster alone, and the etchant with its waters, each at 1 mol/L but for water, which is pure. Every method's barrier is along the path whose top is the lowest found by ωB97M-V, though it may start from a minimum beside that path, and every method's highest free energy is on that same path, which needn't be the lowest by the other methods. These calculations missed their check against measurements. ωB97M-V's barriers are 13 kJ/mol (17%) off on average for molecules in water, and order 49 of 53 clearly different pairs rightly, but its differences are about as far off as the measured ones are large. Against films' etch rates it's 27 kJ/mol (30%) off for Si, Ge and their compounds, and 44 (54%) too low for metals' oxides. It orders only 24 of 35 clear pairs of films rightly, and wrongly makes nitride faster than silica in dilute HF, and Ge slower than Si in H₂O₂.", "Water's own path also runs in such a bath, so a barrier above water's doesn't mean that this etchant slows the step."], "members": [{"member": "SiH–CH₂ at a corner of the cage Si₄(CH₂)₆, whose other corners bear H", "ωB97M-V": 131.2, "PBE0-D3(BJ)": 140.2, "r²SCAN-D4": 134.4, "LC-ωPBE-D3(BJ)": 147.7, "ωB97M-V in C-PCM": 134.9}, {"member": "Si(OH)–CH₂ at a corner of the cage Si₄(CH₂)₆, whose other corners bear H", "ωB97M-V": 125.5, "PBE0-D3(BJ)": 132.6, "r²SCAN-D4": 125.6, "LC-ωPBE-D3(BJ)": 144.1, "ωB97M-V in C-PCM": 122.1}, {"member": "SiF–CH₂ at a corner of the cage Si₄(CH₂)₆, whose other corners bear H", "ωB97M-V": 118.1, "PBE0-D3(BJ)": 124.5, "r²SCAN-D4": 116.3, "LC-ωPBE-D3(BJ)": 136.7, "ωB97M-V in C-PCM": 110.3}], "agreement": {"margin": 4.0, "all methods": {"on_each_member's_sign": {"agree": 3, "disagree": 0}, "on_each_pair's_order": {"agree": 2, "disagree": 0, "too_close_to_tell": 1}}, "PBE0-D3(BJ) against ωB97M-V": {"on_each_member's_sign": {"agree": 3, "disagree": 0}, "on_each_pair's_order": {"agree": 3, "disagree": 0}, "mean_difference": 7.5, "mean_absolute_difference_as_percent_of_the_mean_size": 6.0, "mean_absolute_difference_in_changes_between_members_as_percent_of_their_mean_size": 19.8}, "r²SCAN-D4 against ωB97M-V": {"on_each_member's_sign": {"agree": 3, "disagree": 0}, "on_each_pair's_order": {"agree": 3, "disagree": 0}, "mean_difference": 0.5, "mean_absolute_difference_as_percent_of_the_mean_size": 1.4, "mean_absolute_difference_in_changes_between_members_as_percent_of_their_mean_size": 38.2}, "LC-ωPBE-D3(BJ) against ωB97M-V": {"on_each_member's_sign": {"agree": 3, "disagree": 0}, "on_each_pair's_order": {"agree": 2, "disagree": 0, "too_close_to_tell": 1}, "mean_difference": 17.9, "mean_absolute_difference_as_percent_of_the_mean_size": 14.3, "mean_absolute_difference_in_changes_between_members_as_percent_of_their_mean_size": 16.0}, "ωB97M-V in C-PCM against ωB97M-V": {"on_each_member's_sign": {"agree": 3, "disagree": 0}, "on_each_pair's_order": {"agree": 3, "disagree": 0}, "mean_difference": -2.5, "mean_absolute_difference_as_percent_of_the_mean_size": 4.0, "mean_absolute_difference_in_changes_between_members_as_percent_of_their_mean_size": 87.8}}}]}